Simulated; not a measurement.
{"formula": "Y3Ag3In8", "space_group": "Immm", "property": "plasma frequency and Fermi velocity", "method": {"name": "r²SCAN", "program": "The DFT code and BoltzTraP2 26.3.1", "known_error": "In our tests on 28 metals, its plasma frequencies missed the measured ones by 13% in the median and were mostly too high, most of all in the magnets Fe and FeSn, at 1.7 and 2.6 times the measured."}, "notes": ["BoltzTraP2 interpolated the bands from 818 irreducible k-points. The sums over the Fermi surface are at 300 K, without spin–orbit coupling. The plasma frequency is Drude's, unscreened. All electrons are taken to have one mean free path λ, which isn't calculated. Correlations that make electrons heavier are left out."], "values": {"plasma_frequency_eV": 2.9, "rms_fermi_velocity_1e5_m_per_s": 4.54, "resistivity_times_mean_free_path_1e-16_ohm_m2": 29.4, "lowest_plasma_frequency_eV": 2.79, "highest_plasma_frequency_eV": 3.06, "resistivity_times_mean_free_path_along_best_axis_1e-16_ohm_m2": 27.4, "resistivity_times_mean_free_path_along_worst_axis_1e-16_ohm_m2": 33.8}, "structure": {"cell": {"a": 4.639, "b": 10.64, "c": 13.299}, "sites": [["Y", "2a", 0, 0, 0], ["Y", "4i", 0, 0, 0.2925], ["Ag", "2d", 0.5, 0, 0.5], ["Ag", "4h", 0, 0.1579, 0.5], ["In", "8l", 0, 0.2974, 0.1384], ["In", "8l", 0, 0.3653, 0.3588]], "relaxed_in": "r²SCAN", "starting_structure": "a guess, made by putting other elements into a known structure and scaling its cell"}, "ground_state": {"method": "r²SCAN", "program": "dft", "energy_above_hull_meV_per_atom": 52, "magnetic_order": "none"}, "notes_on_the_results": {"notes": ["The plasma frequency is 3.06 eV along a, 2.84 along b and 2.79 along c, with a root mean square of 2.90. On their own k-mesh, these sums have 0.37 states per eV and atom at the Fermi level.", "The resistivity times λ is 27.4 × 10⁻¹⁶ Ω m² along a, 27.8 along b and 33.8 along c, with a harmonic mean of 29.4."]}, "run_times": {"this_property": ["r²SCAN single point with band energies, 7 runs (14 atoms, 135 k-points): from 11 s (bands at 54 k-points) to 2.9 min (bands at 818 k-points) on 16 vCPUs, summing to 6.8 min.", "BoltzTraP2, band interpolation and Boltzmann transport, 4 runs (14 atoms): from 3 s (5 bands, 54 irreducible k-points) to 11 s (7 bands, 818 irreducible k-points) on 4 vCPUs, summing to 24 s.", "Together these used 1.8 vCPU-hours."]}}